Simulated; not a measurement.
{"property": "how strain changes a point defect's energies", "host": "monoclinic ZrO2", "formula": "ZrO2", "defect": "F on a site of O paired with an interstitial F", "symbol": "F_O–F_i", "method": "Plane-wave PAW DFT, in a supercell of 144 sites with one k-point away from Γ, Gaussian smearing of 0.01 eV and no symmetry, at 0 K and without vibrations, dispersion or spin–orbit coupling. Each charge starts from its own lowest site, structure and spin, which a search of many sites, rebonded shapes and random moves had found in r²SCAN and HSE06, without strain and with an older build. HSE06 relaxed the atoms to 0.005 eV/Å without strain, and to 0.01 at each strain of the series. DD-r²SCAN and r²SCAN each moved the atoms again, without strain. Each method has its own lattice and elastic constants, and its cutoff's middle is 510 eV in HSE06, 570 eV in DD-r²SCAN and 570 eV in r²SCAN. DD-r²SCAN is a dielectric-dependent global hybrid on r²SCAN, whose 20.6% of exact exchange is the inverse of r²SCAN's optical permittivity. Each relaxed cell was searched for lower electronic states, with an open shell's net spin held. A strained one starts from the unstrained structure and magnetic order, so another form may come lower under strain. Dipoles come from the stress less the perfect supercell's, averaged over the defect's own symmetry. Charged formation energies have Kumagai and Oba's correction, with r²SCAN's static permittivity and its slope in the strain. Their dipoles take the band edge's own slope, in place of the program's estimated offset.", "known_error": "Against measurements, and as a share of their mean size, HSE06 missed the volumes of 12 dopants in Si, Ge, GaAs and diamond by 20% on average, the pressure shifts of 16 levels in Si, Ge, GaAs and InP by 19%, and the traceless dipoles of 6 defects in Si and diamond by 26%, with every clear sign right. Most of those levels' shifts are largely the band's own. No other host was checked, and so no oxide or nitride.", "definitions": "Strain and stress are positive in tension. The conventional cell's a lies along x and its b in the plane of x and y, and tensors are listed as xx, yy, zz, yz, xz and xy. The elastic dipole is minus the formation energy's slope in the strain, with the atoms' chemical potentials fixed. The relaxation volume is that energy's slope in the pressure, where 1 Å³ is 6.24 meV/GPa. It's the crystal's change of volume at a fixed number of sites. An atom's listed neighbours are only its nearest, and may leave out bonds that are over about a tenth longer. A charged defect's values depend on where its electrons go, and have the Fermi level tied to the valence band's top unless they name the conduction band. Where a strain splits either edge, dipoles and slopes take its mean, while the series takes the highest valence state and the lowest conduction one. Under biaxial strain the crystal is a film on the named plane with a free face, and under uniaxial stress a bar along the named direction with free sides, both by linear elasticity. The values hold only for the printed form and its copies under the host's symmetry. Any form on an unlike site or along an unlike bond wasn't strained, though it can lie close in energy and have slopes of the other sign.", "notes": ["By the search it can also take the charge +2, at which it wasn't strained.", "All the methods share a supercell and k-point that needn't have the host's symmetry. Where an unpaired electron has nearly equal orbitals to choose from, that can pick one or turn the dipole."], "host_crystal": {"space_group": "P2_1/c", "a_b_c_Å": {"HSE06": [5.15, 5.197, 5.323], "DD-r²SCAN": [5.135, 5.199, 5.305], "r²SCAN": [5.153, 5.225, 5.33]}, "β_in_HSE06_degrees": 99.6, "volume_per_atom_Å3": {"HSE06": 11.71, "DD-r²SCAN": 11.65, "r²SCAN": 11.8}, "bulk_modulus_GPa": {"HSE06": 203, "DD-r²SCAN": 185, "r²SCAN": 176}, "elastic_constants_in_HSE06_GPa": {"C11": 344, "C12": 177, "C13": 107, "C15": 45, "C22": 393, "C23": 170, "C25": -6, "C33": 293, "C35": 1, "C44": 87, "C46": -10, "C55": 92, "C66": 130}, "band_gap_eV": {"HSE06": 5.3, "DD-r²SCAN": 6.02, "r²SCAN": 4.15}, "gap_under_pressure_meV_per_GPa": {"HSE06": -3.6, "DD-r²SCAN": 1.9, "r²SCAN": 0.8}, "dipole_to_add_per_unit_charge_for_the_conduction_band_in_HSE06_eV": [0.1, 3.7, -3.5, 0.0, -2.1, 0.0]}, "states": [{"charge": 1, "net_spin_μB": 1, "structure_in_HSE06": {"point_group_within_0.04_Å": "1", "in_words": "One F has 3 Zr at 2.23 to 2.25 Å, 1 F at 2.24 Å and 5 O at 2.44 to 2.63 Å, and lies 0.61 Å from a site of O, which in the perfect crystal has 3 neighbours at a mean 2.08 Å. One F lies between the sites, with 1 O at 2.09 Å, 2 Zr at 2.18 to 2.28 Å, 1 F at 2.24 Å and 1 O at 2.52 Å. One O has 1 F at 2.09 Å, 3 Zr at 2.16 to 2.28 Å and 1 O at 2.44 Å, and lies 0.55 Å from a site of O, which in the perfect crystal has 3 neighbours at a mean 2.08 Å. The largest moments, in μB, are 0.73 on O, 0.13 on F and 0.10 on O.", "nearest_atoms_Å": ["F -0.54 0.04 1.76", "O 0.37 -0.76 -1.55", "F 0.17 0.83 -0.21", "Zr 1.40 1.18 -1.97", "Zr -1.64 -1.54 -1.56", "Zr -2.00 1.58 1.08", "Zr 0.99 -1.13 0.62", "Zr 0.52 1.13 3.40", "O -0.34 -2.98 -2.25", "O -0.73 -0.29 4.17", "O 2.55 0.04 -0.32", "O -1.17 2.21 2.93", "O 1.95 0.02 2.28", "O -0.77 -2.13 0.32", "O -3.11 0.01 2.33"]}, "Bader_charges_and_volumes_in_HSE06": "F -0.81 e and 10.6 Å³; F -0.74 e and 10.4 Å³; O -0.85 e and 11.2 Å³; the perfect host's O -1.36 e and 12.7 Å³; the perfect host's Zr +2.73 e and 9.8 Å³", "elastic_dipole_eV": {"HSE06": [0.7, 3.8, 8.1, -0.1, 1.5, 0.7], "DD-r²SCAN": [0.0, 3.4, 7.8, -0.2, 1.9, 1.1], "r²SCAN": [0.3, 2.6, 7.8, -0.3, 1.6, 0.4]}, "relaxation_volume_Å3": {"HSE06": 3.4, "DD-r²SCAN": 3.3, "r²SCAN": 3.7}, "relaxation_volume_with_the_Fermi_level_at_the_conduction_band_Å3": {"HSE06": 2.8, "DD-r²SCAN": 3.6, "r²SCAN": 3.8}, "slopes_of_the_formation_energy": {"meV_per_%_of_biaxial_strain": {"(0 0 1)": {"HSE06": 38, "DD-r²SCAN": 52, "r²SCAN": 56}}, "meV_per_%_of_strain_under_uniaxial_stress": {"[1 0 0]": {"HSE06": 27, "DD-r²SCAN": 28, "r²SCAN": 21}}}}, {"charge": 0, "net_spin_μB": 0, "structure_in_HSE06": {"point_group_within_0.1_Å": "1", "in_words": "One F lies between the sites, with 1 F at 2.23 Å, 2 Zr at 2.25 to 2.31 Å, 4 O at 2.37 to 2.54 Å and 1 Zr at 2.48 Å. One F has 3 Zr at 2.20 to 2.33 Å, 1 F at 2.23 Å, 1 O at 2.39 Å and 4 O at 2.55 to 2.62 Å, and lies 0.80 Å from a site of O, which in the perfect crystal has 3 neighbours at a mean 2.08 Å. The host's other largest moves are O by 0.40 Å.", "nearest_atoms_Å": ["F 0.47 0.60 -0.82", "F -0.47 -0.60 0.82", "Zr 1.10 -1.52 -0.43", "Zr 1.48 0.65 -2.89", "Zr -1.79 1.12 0.05", "Zr 0.69 0.66 2.40", "O -0.59 -0.72 3.20", "O 0.48 -1.10 -2.46", "O 2.26 2.18 -1.55", "O -0.73 2.75 -0.57", "O -0.59 -2.65 -0.71", "O 2.74 -0.42 -1.32", "O -2.96 -0.44 1.32", "O -0.99 1.73 1.90", "O 2.10 -0.42 1.29"]}, "Bader_charges_and_volumes_in_HSE06": "F -0.82 e and 10.4 Å³; F -0.81 e and 10.5 Å³", "elastic_dipole_eV": {"HSE06": [-1.8, 3.2, 2.0, 0.9, 2.7, 0.3], "DD-r²SCAN": [-2.1, 2.0, 3.0, 0.8, 3.0, 0.4], "r²SCAN": [-1.5, 2.0, 3.4, 0.8, 2.7, 0.4]}, "relaxation_volume_Å3": {"HSE06": 0.1, "DD-r²SCAN": 0.0, "r²SCAN": 0.4}, "slopes_of_the_formation_energy": {"meV_per_%_of_biaxial_strain": {"(0 0 1)": {"HSE06": 16, "DD-r²SCAN": 42, "r²SCAN": 39}}, "meV_per_%_of_strain_under_uniaxial_stress": {"[1 0 0]": {"HSE06": 47, "DD-r²SCAN": 46, "r²SCAN": 41}}}}, {"charge": -1, "net_spin_μB": 1, "structure_in_HSE06": {"point_group_within_0.04_Å": "1", "in_words": "One F lies between the sites, with 2 Zr at 2.22 to 2.28 Å, 1 F at 2.26 Å, 4 O at 2.36 to 2.53 Å and 1 Zr at 2.53 Å. One F has 3 Zr at 2.18 to 2.33 Å, 1 F at 2.26 Å, 1 O at 2.39 Å and 3 O at 2.55 to 2.61 Å, and lies 0.83 Å from a site of O, which in the perfect crystal has 3 neighbours at a mean 2.08 Å. The host's other largest moves are O by 0.44 Å. The largest moments, in μB, are 0.52 on Zr.", "nearest_atoms_Å": ["F 0.47 0.61 -0.83", "F -0.47 -0.61 0.83", "Zr 1.08 -1.49 -0.43", "Zr 1.47 0.68 -2.88", "Zr -1.83 1.10 0.08", "Zr 0.64 0.71 2.40", "O -0.61 -0.70 3.21", "O 0.48 -1.09 -2.48", "O 2.25 2.21 -1.54", "O 2.73 -0.39 -1.30", "O -0.59 -2.63 -0.71", "O -0.75 2.81 -0.56", "O -2.98 -0.42 1.36", "O 2.08 -0.39 1.30"]}, "Bader_charges_and_volumes_in_HSE06": "F -0.82 e and 10.4 Å³; F -0.82 e and 10.5 Å³", "elastic_dipole_eV": {"HSE06": [1.9, 4.9, 2.2, 2.1, 0.4, -1.5], "DD-r²SCAN": [2.2, 4.6, 4.2, 2.2, 0.7, -0.7], "r²SCAN": [2.3, 3.5, 4.0, 1.7, 0.4, -1.1]}, "relaxation_volume_Å3": {"HSE06": 1.9, "DD-r²SCAN": 2.7, "r²SCAN": 2.9}, "relaxation_volume_with_the_Fermi_level_at_the_conduction_band_Å3": {"HSE06": 2.5, "DD-r²SCAN": 2.4, "r²SCAN": 2.8}, "slopes_of_the_formation_energy": {"meV_per_%_of_biaxial_strain": {"(0 0 1)": {"HSE06": -45, "DD-r²SCAN": -22, "r²SCAN": -16}}, "meV_per_%_of_strain_under_uniaxial_stress": {"[1 0 0]": {"HSE06": 5, "DD-r²SCAN": 3, "r²SCAN": -5}}}}], "levels": [{"transition": "(+1/0)", "above_the_valence_band_eV": {"HSE06": 0.72, "DD-r²SCAN": 1.09, "r²SCAN": 0.04}, "growth_of_its_distance_from_the_valence_band_meV_per_GPa": {"HSE06": -20, "DD-r²SCAN": -21, "r²SCAN": -20}, "growth_of_its_distance_from_the_conduction_band_meV_per_GPa": {"HSE06": 17, "DD-r²SCAN": 23, "r²SCAN": 21}}, {"transition": "(0/-1)", "notes": ["In r²SCAN it lies outside the gap."], "above_the_valence_band_eV": {"HSE06": 5.17, "DD-r²SCAN": 5.58, "r²SCAN": 4.29}, "growth_of_its_distance_from_the_valence_band_meV_per_GPa": {"HSE06": 11, "DD-r²SCAN": 17, "r²SCAN": 15}, "growth_of_its_distance_from_the_conduction_band_meV_per_GPa": {"HSE06": -15, "DD-r²SCAN": -15, "r²SCAN": -15}}], "agreement_of_the_methods": "Each of the defect's volumes and slopes has 3 methods. Of the 13 that aren't close to zero, they agree on every sign, and their range is a median 27% of the largest size. They agree on the order of the charges' volumes.", "series_in_HSE06": {"hydrostatic_pressure": {"volume_change_%": [-1.5, 0.0, 1.5], "pressure_GPa": [2.91, 0.0, -3.05], "band_gap_eV": [5.294, 5.296, 5.311], "charge_+1": {"change_in_formation_energy_meV": [66, 0, -69], "the_same_at_the_conduction_band_meV": [63, 0, -54], "mean_distance_from_F_to_its_3_nearest_Zr_Å": [2.226, 2.239, 2.251], "mean_distance_from_F_to_its_1_nearest_O_Å": [2.1, 2.088, 2.079]}, "charge_0": {"change_in_formation_energy_meV": [9, 0, -6], "mean_distance_from_F_to_its_1_nearest_F_Å": [2.217, 2.229, 2.242], "mean_distance_from_F_to_its_3_nearest_Zr_Å": [2.268, 2.278, 2.285]}, "charge_-1": {"change_in_formation_energy_meV": [49, 0, -29], "mean_distance_from_F_to_its_2_nearest_Zr_Å": [2.249, 2.248, 2.244], "mean_distance_from_F_to_its_3_nearest_Zr_Å": [2.263, 2.274, 2.283]}, "(+1/0)_above_the_valence_band_eV": [0.663, 0.72, 0.782], "(0/-1)_above_the_valence_band_eV": [5.206, 5.166, 5.143]}, "biaxial_strain_on_(0 0 1)": {"strain_%": [-2.0, -1.0, 0.0, 1.0, 2.0], "stress_GPa": [-8.19, -4.09, 0.0, 3.97, 7.74], "volume_change_per_unit_strain": 1.05, "band_gap_eV": [5.553, 5.396, 5.296, 5.226, 5.17], "rise_of_the_valence_top_beyond_its_mean_slope_meV": [-42, -12, 0, -10, -36], "charge_+1": {"change_in_formation_energy_meV": [-85, -45, 0, 29, 39], "the_same_at_the_conduction_band_meV": [172, 55, 0, -41, -87], "mean_distance_from_F_to_its_3_nearest_Zr_Å": [2.237, 2.237, 2.239, 2.244, 2.25], "mean_distance_from_F_to_its_1_nearest_O_Å": [2.104, 2.094, 2.088, 2.087, 2.09]}, "charge_0": {"change_in_formation_energy_meV": [-18, -19, 0, 10, -4], "mean_distance_from_F_to_its_1_nearest_F_Å": [2.237, 2.233, 2.229, 2.227, 2.224], "mean_distance_from_F_to_its_3_nearest_Zr_Å": [2.301, 2.288, 2.278, 2.272, 2.271]}, "charge_-1": {"change_in_formation_energy_meV": [148, 57, 0, -40, -74], "mean_distance_from_F_to_its_2_nearest_Zr_Å": [2.275, 2.26, 2.248, 2.237, 2.227], "mean_distance_from_F_to_its_3_nearest_Zr_Å": [2.278, 2.274, 2.274, 2.274, 2.275]}, "(+1/0)_above_the_valence_band_eV": [0.787, 0.746, 0.72, 0.7, 0.676], "(0/-1)_above_the_valence_band_eV": [5.332, 5.242, 5.166, 5.117, 5.097]}, "uniaxial_stress_along_[1 0 0]": {"strain_%": [-1.0, 0.0, 1.0], "stress_GPa": [-2.3, 0.0, 2.43], "volume_change_per_unit_strain": 0.47, "band_gap_eV": [5.296, 5.296, 5.285], "charge_+1": {"change_in_formation_energy_meV": [-25, 0, 23], "the_same_at_the_conduction_band_meV": [-25, 0, 12], "mean_distance_from_F_to_its_3_nearest_Zr_Å": [2.233, 2.239, 2.246], "mean_distance_from_F_to_its_1_nearest_O_Å": [2.095, 2.088, 2.084]}, "charge_0": {"change_in_formation_energy_meV": [-47, 0, 39], "mean_distance_from_F_to_its_1_nearest_F_Å": [2.226, 2.229, 2.237], "mean_distance_from_F_to_its_3_nearest_Zr_Å": [2.279, 2.278, 2.275]}, "charge_-1": {"change_in_formation_energy_meV": [-6, 0, 0], "mean_distance_from_F_to_its_2_nearest_Zr_Å": [2.258, 2.248, 2.227], "mean_distance_from_F_to_its_3_nearest_Zr_Å": [2.272, 2.274, 2.275]}, "(+1/0)_above_the_valence_band_eV": [0.698, 0.72, 0.735], "(0/-1)_above_the_valence_band_eV": [5.208, 5.166, 5.127]}}, "run_times": ["HSE06 relaxation and search for lower states of the perfect supercell, in the DFT code (144 atoms): 37 s on one H200.", "HSE06 relaxation and search for lower states, in the DFT code, 3 runs (145 atoms): 31 to 41 s each on one H200.", "HSE06 relaxations and searches for lower states under strain of the perfect supercell, in the DFT code, 2 runs (144 atoms): 54 to 107 s each on one H100.", "HSE06 relaxations and searches for lower states under strain of the perfect supercell, in the DFT code (144 atoms): 51 s on one H200.", "HSE06 relaxations and searches for lower states under strain, in the DFT code, 3 runs (145 atoms): 202 to 252 s each on one H200.", "DD-r²SCAN relaxation and search for lower states of the perfect supercell, in the DFT code (144 atoms): 49 s on one H200.", "DD-r²SCAN relaxation and search for lower states, in the DFT code, 3 runs (145 atoms): 45 to 65 s each on one H200.", "r²SCAN relaxation and search for lower states of the perfect supercell, in the DFT code (144 atoms): 147 s on 8 vCPUs (AMD EPYC).", "r²SCAN relaxation and search for lower states, in the DFT code, 3 runs (145 atoms): 297 to 734 s each on 8 vCPUs (AMD EPYC, Intel Xeon)."]}